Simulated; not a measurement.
{"series": "Core-level shifts of Sb in hexagonal La₂O₃", "what_changes": "its site, its partner and the charge", "about": "These values are gathered from the members' own records, and the series may have further members that aren't given here. A pair of members is compared in the methods that have both. The methods disagree on it if two put it in opposite orders, each by more than any stated margin, and it's otherwise too close to tell if one is within that margin. Signs are counted likewise. A percentage is null where the mean size is within the margin. Agreement between methods doesn't show that they're right.", "quantities": [{"quantity": "its Sb 3d shift, against the line of Sb_La(+2) in the same crystal, in eV", "methods_and_checks": ["Each is a ΔSCF shift in VASP, with a whole core hole, on r²SCAN's structure in a cell of 120 sites, and is positive for a higher binding energy. A small v is a vacancy. This method missed its lab check: r²SCAN's shifts of hosts' atoms were a mean 56% off those measured for the same bonds at surfaces, at interfaces and in films, mostly too large at charged defects and too small at neutral ones, and its shifts of guests were 89% off. That of Si–H in silicon had the wrong sign, and no metal's line was checked."], "members": [{"member": "Sb_La(-2)", "note": "The Sb has 3 O at 2.17 to 2.30 Å. The empty site of O is of kind 2 of 2, which has 4 La at 2.37 to 2.45 Å in the perfect crystal.", "r²SCAN": -2.19, "HSE06": -2.22, "PBEsol": -1.95}, {"member": "Sb_La(0)", "note": "The Sb has 4 O at 2.05 to 2.14 Å.", "r²SCAN": -0.69, "HSE06": -0.62, "PBEsol": -0.6}], "agreement": {"margin": 0.1, "all methods": {"on_each_member's_sign": {"agree": 2, "disagree": 0}, "on_each_pair's_order": {"agree": 1, "disagree": 0}}, "HSE06 against r²SCAN": {"on_each_member's_sign": {"agree": 2, "disagree": 0}, "on_each_pair's_order": {"agree": 1, "disagree": 0}, "mean_difference": 0.02, "mean_absolute_difference_as_percent_of_the_mean_size": 3.5, "mean_absolute_difference_in_changes_between_members_as_percent_of_their_mean_size": 6.7}, "PBEsol against r²SCAN": {"on_each_member's_sign": {"agree": 2, "disagree": 0}, "on_each_pair's_order": {"agree": 1, "disagree": 0}, "mean_difference": 0.165, "mean_absolute_difference_as_percent_of_the_mean_size": 11.5, "mean_absolute_difference_in_changes_between_members_as_percent_of_their_mean_size": 10.0}}}]}